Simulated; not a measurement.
{"subject": "a clean grain boundary", "material": "NiSi (MnP type)", "boundary": "(211) twin boundary", "method": "Plane-wave PAW DFT in our DFT code, at 0 K, without vibrations or spin–orbit coupling. The cell is a periodic bicrystal of 96 atoms, with two equivalent boundaries about 12 Å apart. r²SCAN relaxed its atoms (to 0.01 eV/Å, from a shaken start in place of the program's test for saddles) and its third vector, with the other two held at r²SCAN's bulk lattice. The boundary's energy is the bicrystal's excess over the perfect crystal, on the same k-points in the plane. The work of separation is the energy to part one boundary into two faces in the same repeat, so it has no plastic work and no larger reconstruction. The faces are as the cut leaves them, and may keep part of the boundary. r²SCAN relaxed the faces on a coarser mesh, and their energy is on the bicrystal's. The values in PBEsol and RPBE are single points on r²SCAN's structures, scaled evenly to each method's own bulk volume. The bicrystal's mesh has 66 k-points, a Gaussian smearing of 0.15 eV is extrapolated to none, and the smooth cutoff's middle is 480 eV in r²SCAN, 450 eV in PBEsol and 450 eV in RPBE. The search for lower electronic states was on for these energies.", "search": "Potentials only proposed the structures. 2,418 trials, many with annealing, varied the grains' slide and the boundary's number of atoms, in repeats of up to 2 coincidence cells, at the crystal's own composition. Most ran on the learned potential NEP89, and the learned potential PET-MAD ranked the best. The first two searches, which were independent, ended on the same energy. r²SCAN relaxed 4 candidates, and this is the lowest that ended soundly, or the simplest within 0.003 J/m² plus 0.7% of it. The cut is the weakest that the potential found among 89 flat and wavy ones, with the two weakest compared in r²SCAN.", "lab_check": "Our energies of conducting compounds' boundaries have no lab check, as we found no usable measurement.", "our_tests": "These are of samples from all our crystals. Of 62 boundaries searched again, about three times as long and from other seeds, 4 fell by 3 to 5% in energy and no other by over 1%. In 30, grains 1.7 times as thick changed the energy by 1.3% on average (at most 6.5%), and the excess volume by 0.03 Å (10% of its mean). Relaxing 13 again, with no symmetry and the program's own tolerances and test for saddles, left 12 within 0.5%, while one grain of the other transformed. On six, VASP's r²SCAN was within 3% of our DFT code's in the work of separation, and in the energy within 4%, or 0.003 J/m² for a twin of 0.02.", "doubts": ["Its work of separation is an upper bound, as a larger repeat or a further search may find a weaker cut."], "geometry": {"relation": "The upper grain is the lower one turned by 180° about the boundary's normal.", "disorientation_deg": 83, "lower_grain's_directions": {"x": "[01-1]"}, "r²SCAN_lattice_constants_A": [5.111, 3.345, 5.569], "space_group": "Pnma", "in_series": ["twins by 180° about the boundary's normal"]}, "boundary_energy_J_m2": {"r²SCAN": 0.635, "PBEsol": 0.672, "RPBE": 0.58}, "work_of_separation_J_m2": {"r²SCAN": 3.16, "PBEsol": 3.38, "RPBE": 2.49}, "agreement": "The methods agree on the sign of the boundary's energy, and span 14% of r²SCAN's value. The methods agree on the sign of the work of separation, and span 28% of r²SCAN's value.", "r²SCAN_form": {"about": "A bond joins unlike atoms within 2.94 Å, so any between like atoms go uncounted. An atom is disturbed if its nearest shells, of twelve or more atoms, lie, as a root mean square, over a tenth of the shortest bond from their places in either grain. A hole's radius is the distance from its middle to the nearest nucleus. Counts are for one boundary.", "excess_volume_A3_per_A2": 0.07, "repeat_in_coincidence_cells": 1, "repeat's_area_A2": 49.9, "the_boundary's_plane_is": "a glide plane", "disturbed_atoms_per_nm2": 40.1, "net_bonds_missing_per_nm2": 0.0, "bonds_cut_in_separation_per_nm2": 24.0, "shortest_distances_A": {"bicrystal": {"Ni–Ni": 2.56, "Ni–Si": 2.23, "Si–Si": 2.41}, "bulk": {"Ni–Ni": 2.64, "Ni–Si": 2.26, "Si–Si": 2.65}}, "roomiest_hole's_radius_A": {"bicrystal": 2.12, "bulk": 1.93}}, "r²SCAN_sites": {"about": "The 12 most disturbed of the boundary's unlike sites, and then the bulk's.", "columns": ["element", "height_over_the_boundary_A", "in_each_repeat", "bonds", "shortest_bond_A", "mean_bond_A", "voronoi_volume_A3", "bader_charge_e"], "rows": [["Ni", 0.07, 2, 6, 2.26, 2.29, 11.4, -0.71], ["Ni", 0.0, 2, 6, 2.31, 2.38, 12.5, -0.4], ["Si", 0.1, 2, 7, 2.29, 2.39, 12.0, 0.45], ["Si", 0.67, 2, 5, 2.26, 2.32, 12.7, 0.53], ["Si", 1.4, 2, 6, 2.28, 2.34, 11.9, 0.49], ["Si", 1.92, 2, 6, 2.26, 2.35, 12.9, 0.47], ["Ni", 1.88, 2, 6, 2.23, 2.33, 11.5, -0.58], ["Ni", 2.15, 2, 6, 2.32, 2.38, 12.0, -0.37], ["Si", 2.43, 2, 6, 2.23, 2.35, 12.7, 0.56], ["Si", 1.85, 2, 6, 2.31, 2.34, 12.1, 0.46], ["Ni", 2.1, 2, 6, 2.26, 2.33, 11.3, -0.53], ["Ni", 1.89, 2, 6, 2.26, 2.33, 11.6, -0.52], ["Ni", "bulk", null, 6, 2.26, 2.34, 11.5, -0.53], ["Si", "bulk", null, 6, 2.26, 2.34, 12.3, 0.53]]}, "r²SCAN_other_forms": [{"repeat_in_coincidence_cells": 1, "boundary_energy_J_m2": 0.688, "excess_volume_A3_per_A2": 0.1}, {"repeat_in_coincidence_cells": 2, "boundary_energy_J_m2": 0.7, "excess_volume_A3_per_A2": 0.1}], "r²SCAN_structure": {"about": "The relaxed bicrystal, in Cartesian Å. One boundary lies at z = 11.51, and the other at about 0.", "cell": [[6.496, 0.0, 0.0], [-3.052, 7.682, 0.0], [0.0, 0.0, 23.028]], "atoms": ["Ni 0.66 6.90 0.00", "Ni -2.13 6.83 0.07", "Si 4.13 1.49 0.10", "Si 0.75 1.33 0.67", "Si 2.49 7.22 1.40", "Si -0.69 6.59 1.85", "Ni 1.24 5.23 1.88", "Ni 2.72 1.29 1.89", "Si -0.80 4.06 1.92", "Ni 5.36 1.70 2.10", "Ni 3.81 5.45 2.15", "Si 2.49 3.48 2.43", "Si 0.83 1.57 3.26", "Ni 2.85 7.38 3.72", "Ni 4.40 3.48 3.74", "Si 4.04 1.12 3.84", "Ni 0.58 3.76 3.89", "Si 0.94 6.14 3.92", "Ni -0.94 7.54 3.99", "Si 4.16 5.66 4.44", "Si 2.51 3.73 5.15", "Ni 1.17 1.80 5.59", "Ni -0.38 5.60 5.66", "Si -0.72 3.23 5.68", "Si 5.69 0.61 5.84", "Ni 2.30 5.93 5.86", "Ni 3.80 2.04 5.92", "Si 2.46 0.11 6.36", "Si -2.24 5.86 7.08", "Ni 2.86 3.99 7.52", "Si 0.98 5.39 7.59", "Ni 4.39 0.08 7.62", "Si 0.93 2.73 7.67", "Ni 0.57 0.36 7.78", "Ni -0.94 4.15 7.79", "Si 4.14 2.27 8.25", "Si 2.48 0.36 9.08", "Ni -1.89 6.08 9.37", "Ni -0.39 2.14 9.42", "Si 2.72 7.46 9.60", "Ni 2.25 2.55 9.62", "Ni 0.68 6.29 9.63", "Si 2.61 4.93 9.66", "Si -0.57 4.31 10.11", "Si 4.22 2.51 10.84", "Si 0.84 2.35 11.41", "Ni 4.05 4.69 11.45", "Ni 1.26 4.62 11.51", "Ni 2.78 0.78 11.52", "Ni 5.57 0.85 11.58", "Si -0.69 6.19 11.61", "Si 2.69 6.35 12.18", "Si 0.95 0.46 12.91", "Si 4.14 1.09 13.37", "Ni 2.21 2.45 13.39", "Ni 0.72 6.39 13.40", "Si 4.24 3.62 13.43", "Ni -1.91 5.98 13.61", "Ni -0.36 2.23 13.66", "Si 0.95 4.20 13.94", "Si 2.61 6.11 14.78", "Ni 0.59 0.31 15.24", "Ni -0.95 4.20 15.25", "Si -0.60 6.57 15.36", "Ni 2.86 3.92 15.40", "Si 2.50 1.55 15.44", "Ni 4.39 0.14 15.50", "Si -0.72 2.02 15.95", "Si 0.93 3.95 16.67", "Ni 2.28 5.88 17.11", "Ni 3.82 2.09 17.17", "Si 4.16 4.45 17.19", "Si -2.24 7.07 17.35", "Ni 1.15 1.75 17.37", "Ni -0.36 5.64 17.44", "Si 0.99 7.57 17.88", "Si 5.69 1.82 18.59", "Ni 0.58 3.70 19.04", "Si 2.47 2.29 19.10", "Ni -0.95 7.60 19.14", "Si 2.51 4.96 19.19", "Ni 2.87 7.32 19.29", "Ni 4.38 3.54 19.30", "Si -0.69 5.41 19.76", "Si 0.96 7.32 20.60", "Ni 5.34 1.61 20.88", "Ni 3.83 5.54 20.93", "Si 0.73 0.22 21.11", "Ni 1.19 5.13 21.14", "Ni 2.76 1.39 21.15", "Si 0.83 2.75 21.17", "Si 4.02 3.38 21.63", "Si -0.77 5.17 22.36", "Si 2.60 5.33 22.93", "Ni -0.60 2.99 22.96", "Ni 2.19 3.06 23.02"]}, "run_times": ["search for the boundary's low forms, on the learned potential NEP89 (in LAMMPS) and the learned potential PET-MAD, 4 runs: 1,187 to 1,611 s each on 16 vCPUs (AMD EPYC).", "r²SCAN relaxation of the bulk, in our DFT code (8 atoms): 140 s on 16 vCPUs (AMD EPYC).", "r²SCAN relaxation of one form of the boundary, with single points of it and of the perfect crystal, in our DFT code, 3 runs (96 to 112 atoms): 438 to 522 s each on 16 vCPUs (AMD EPYC, Intel Xeon).", "r²SCAN relaxation of one form of the boundary, with single points of it and of the perfect crystal, in our DFT code (224 atoms): 617 s on 32 vCPUs (AMD EPYC).", "r²SCAN single points of the bicrystal and the perfect crystal, in our DFT code (96 atoms): 775 s on 16 vCPUs (Intel Xeon).", "search for the weakest cut, on the learned potential PET-MAD (96 atoms): 134 s on 16 vCPUs (AMD EPYC).", "r²SCAN relaxation and single point of the cleaved cell, in our DFT code, 2 runs (96 atoms): 666 to 731 s each on 32 vCPUs (AMD EPYC, Intel Xeon).", "PBEsol relaxation of the bulk, in our DFT code (8 atoms): 64 s on 16 vCPUs (AMD EPYC).", "PBEsol single points of the bicrystal and the perfect crystal, in our DFT code (96 atoms): 340 s on 16 vCPUs (AMD EPYC).", "PBEsol single point of the cleaved cell, in our DFT code (96 atoms): 277 s on 32 vCPUs (AMD EPYC).", "RPBE relaxation of the bulk, in our DFT code (8 atoms): 64 s on 16 vCPUs (AMD EPYC).", "RPBE single points of the bicrystal and the perfect crystal, in our DFT code (96 atoms): 696 s on 16 vCPUs (Intel Xeon).", "RPBE single point of the cleaved cell, in our DFT code (96 atoms): 312 s on 32 vCPUs (AMD EPYC).", "r²SCAN single points of the bicrystal and the perfect crystal, in our DFT code, 2 runs (112 to 224 atoms): 631 to 2,720 s each on 32 vCPUs (AMD EPYC)."]}